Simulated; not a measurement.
{"formula": "GdY(PO4)2", "space_group": "I-4m2", "property": "magnetic ordering temperature, exchange couplings and magnons", "method": {"name": "r²SCAN fit to collinear orders' energies, with a classical Monte Carlo", "program": "The DFT code and UppASD 6.0.2", "known_error": "Our tests had too few crystals with such spins to give its error."}, "notes": ["These values belong to the calculated collinear order, which may well not be the real one, and another order would have others.", "The couplings are from the energies of collinear orders, with the relaxed crystal held. 6 runs were made, in cells of up to 24 atoms. The k-meshes have 32 to 36 points.", "They are fitted to E = −Σ J e·e over pairs of unit vectors, so a positive J favours parallel spins. There are 3 couplings, out to 6.9 Å, which take in those of longer bonds. They have as many terms as there are energies, so nothing tests the fit.", "The model leaves out anisotropy, which can hold a collinear order against a small gain.", "The Curie–Weiss temperature is much rougher than an ordering temperature, and can have the wrong sign where couplings compete.", "A coupling's neighbours are the number of such pairs that an atom of its first site has, on average.", "With the same couplings, quantum spins S would have mean-field and Curie–Weiss temperatures (S + 1)/S times as large as these classical ones.", "The model leaves out the spins' dipolar energy, which matters where they order at a few kelvin.", "The remaining notes are on the crystal's structure and ground state.", "The gap in r²SCAN is typically 20 to 30% too narrow, by our tests.", "r²SCAN can choose the wrong magnetic order, or give one to a crystal that really has none."], "caution": "Some of these results are doubtful; see the notes after them.", "values": {"curie_temperature_K": null, "mean_field_temperature_K": null, "curie_weiss_temperature_K": -0.15, "model_keeps_the_order": false, "magnon_bandwidth_meV": null, "mean_spins_with_what_they_induce_μB": {"Gd": 7.0}, "chief_couplings": [{"pair": "Gd–Gd", "distance_Å": 5.77, "neighbours": 8, "J_meV": 0.0}, {"pair": "Gd–Gd", "distance_Å": 6.06, "neighbours": 2, "J_meV": 0.0}, {"pair": "Gd–Gd", "distance_Å": 6.95, "neighbours": 4, "J_meV": -0.01}]}, "structure": {"cell": {"a": 6.947, "c": 6.063}, "sites": [["Gd", "2a", 0, 0, 0], ["Y", "2c", 0, 0.5, 0.25], ["P", "2b", 0, 0, 0.5], ["P", "2d", 0, 0.5, 0.75], ["O", "8i", 0.1749, 0, 0.6568], ["O", "8i", 0.3271, 0, 0.0909]], "relaxed_in": "r²SCAN", "starting_structure": "a guess, made by putting other elements into another crystal's structure, and relaxing or resizing it with learned potentials"}, "ground_state": {"method": "r²SCAN", "program": "dft", "energy_above_hull_meV_per_atom": 2, "magnetic_order": "ferromagnetic", "kind_of_order_is_decided_in_this_method": false}, "notes_on_the_results": {"notes": ["All of one atom's couplings add up to: Gd −0.04 meV.", "Cooled in UppASD, the model ends in a spiral with a period of about 7.6 Å, 0.04 meV per spin below this order. In that state the Gd–Gd pairs at 5.77 Å that are parallel in this order have a mean cosine of 0.00, and the Gd–Gd pairs at 6.95 Å that are parallel in this order have a mean cosine of −1.00.", "In a classical Monte Carlo (UppASD) the cooled state orders at 0.12 K, against 0.19 K in mean field. Since that state isn't the collinear order that was calculated, neither of its temperatures is given as a value.", "The remaining notes are on the crystal's structure and ground state.", "The magnetic order is undecided, since the lowest states are too close to rank with confidence."]}, "run_times": {"this_property": ["r²SCAN single point, 6 runs (24 atoms, spin-polarised): from 26 s (32 k-points) to 37 s (36 k-points) on 4 vCPUs (Intel Xeon), summing to 3.3 min.", "UppASD, classical Heisenberg Monte Carlo temperature scan with the model's ground state (1 spin and 7 couplings per cell, supercells of some thousands of spins): 20 s on 16 vCPUs (Intel Xeon).", "Together these used 19 vCPU-minutes."]}}